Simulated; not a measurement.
{"formula": "Rb2Cd3O4", "space_group": "C2/c", "property": "effective masses", "method": {"name": "r²SCAN without spin–orbit coupling or phonons, as the bare bands' conductivity masses, averaged over each edge's carriers at 300 K", "program": "The DFT code and BoltzTraP2 26.3.1"}, "notes": ["A carrier's mass is the harmonic mean over directions.", "The distance to the next band is the least at one k-point, among the states within 0.1 eV of the edge.", "The remaining notes are on the crystal's structure and ground state.", "The gap of an oxide of Zn, Cd, In or tetravalent Sn in r²SCAN is often half the real one."], "caution": "Some of these results are doubtful; see the notes after them.", "structure": {"cell": {"a": 15.849, "b": 6.902, "c": 6.406, "beta": 104.84}, "sites": [["Rb", "8f", 0.1175, 0.11, 0.4751], ["Cd", "4e", 0, 0.5264, 0.25], ["Cd", "8f", 0.1867, 0.3852, 0.0818], ["O", "8f", 0.0504, 0.3049, 0.0497], ["O", "8f", 0.2283, 0.3634, 0.7792]], "relaxed_in": "r²SCAN", "starting_structure": "a guess, made by putting other elements into another crystal's structure, and relaxing or resizing it with learned potentials"}, "values": {"electron_mass_mₑ": 0.3, "electron_masses_by_direction_mₑ": {"at 2° from [10−1]": 0.29, "at 21° from the normal to the ab plane": 0.3, "along b": 0.31}, "electron_density_of_states_mass_mₑ": 0.29, "effective_density_of_conduction_states_at_300_K_per_cm3": 3.9e+18, "conduction_bottom_at": "Γ", "distance_to_the_next_conduction_band_eV": 2.58, "hole_mass_mₑ": 2.9, "hole_masses_by_direction_mₑ": {"at 2° from the normal to the bc plane": 1.9, "along b": 3.3, "at 2° from c": 5.5}, "hole_density_of_states_mass_mₑ": 3.6, "effective_density_of_valence_states_at_300_K_per_cm3": 1.7e+20, "valence_top_at": "Γ", "distance_to_the_next_valence_band_eV": 0.0}, "ground_state": {"method": "r²SCAN", "program": "dft", "energy_above_hull_meV_per_atom": 4, "magnetic_order": "none"}, "notes_on_the_results": {"notes": ["The gap of these bands, 1.17 eV, is well under HSE06's with spin–orbit coupling, 2.06, so a light band's mass is probably too light."], "on_the_method": {"known_error": "These bands' gap is far from HSE06's, which our tests don't cover, and a light band's mass can then be off by a factor of two or more."}}, "run_times": {"this_property": ["r²SCAN single point with band energies, 6 runs (18 atoms, 32 k-points): from 15 s (bands at 320 k-points) to 54 s (bands at 274 k-points) on 16 vCPUs, summing to 2.8 min.", "BoltzTraP2, band interpolation and Boltzmann transport (18 atoms, 6 bands, 555 irreducible k-points): 29 s on 4 vCPUs (AMD EPYC).", "Together these used 46 vCPU-minutes."]}}